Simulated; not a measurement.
{"series": "Competing phases: rock-salt SrO with 2 M for Sr in 16 formula units, with its cations in a quasi-random order, stress-free", "what_changes": "M", "about": "These values are gathered from the members' own records, and the series may have further members that aren't given here. A pair of members is compared in the methods that have both. The methods disagree on it if two put it in opposite orders, each by more than any stated margin, and it's otherwise too close to tell if one is within that margin. Signs are counted likewise. A percentage is null where the mean size is within the margin. Agreement between methods doesn't show that they're right.", "quantities": [{"quantity": "its energy over the compounds into which it could split, in meV per formula unit", "methods_and_checks": ["DFT in VASP at 0 K, in small ordered cells, from structures that the learned potential PET-MAD proposed. Each functional has its own relaxations, but for HSE06, which is on the r²SCAN+rVV10 structures. For such cells it has no check against measurements. A doped cell is one arrangement in one shape of cell, either of which can decide the sign of a change."], "members": [{"member": "Ba", "r²SCAN+rVV10": 26.4, "PBEsol": 23.1, "LDA": 25.3, "HSE06": 26.1}, {"member": "Be", "r²SCAN+rVV10": 213.0, "PBEsol": 193.5, "LDA": 208.6, "HSE06": 193.0}, {"member": "Mg", "r²SCAN+rVV10": 185.9, "PBEsol": 162.0, "LDA": 172.1, "HSE06": 178.3}], "agreement": {"margin": 1.5, "all methods": {"on_each_member's_sign": {"agree": 3, "disagree": 0}, "on_each_pair's_order": {"agree": 3, "disagree": 0}}, "PBEsol against r²SCAN+rVV10": {"on_each_member's_sign": {"agree": 3, "disagree": 0}, "on_each_pair's_order": {"agree": 3, "disagree": 0}, "mean_difference": -15.6, "mean_absolute_difference_as_percent_of_the_mean_size": 11.0, "mean_absolute_difference_in_changes_between_members_as_percent_of_their_mean_size": 11.0}, "LDA against r²SCAN+rVV10": {"on_each_member's_sign": {"agree": 3, "disagree": 0}, "on_each_pair's_order": {"agree": 3, "disagree": 0}, "mean_difference": -6.43, "mean_absolute_difference_as_percent_of_the_mean_size": 4.5, "mean_absolute_difference_in_changes_between_members_as_percent_of_their_mean_size": 6.8}, "HSE06 against r²SCAN+rVV10": {"on_each_member's_sign": {"agree": 3, "disagree": 0}, "on_each_pair's_order": {"agree": 3, "disagree": 0}, "mean_difference": -9.3, "mean_absolute_difference_as_percent_of_the_mean_size": 6.6, "mean_absolute_difference_in_changes_between_members_as_percent_of_their_mean_size": 10.6}}}]}